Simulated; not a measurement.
{"series": "Thermal ALD on Ni(111) from Ni(tmeda)Cl2", "what_changes": "the co-reactant", "about": "These values are gathered from the members' own records, and the series may have further members that aren't given here. A pair of members is compared in the methods that have both. The methods disagree on it if two put it in opposite orders, each by more than any stated margin, and it's otherwise too close to tell if one is within that margin. Signs are counted likewise. A percentage is null where the mean size is within the margin. Agreement between methods doesn't show that they're right.", "quantities": [{"quantity": "the lowest temperature at which the film grows, limited or not, in K", "methods_and_checks": ["Our own mean-field simulations of thermal ALD on one face of the film, every 25 °C from 50 to 650 °C, with rate constants from plane-wave DFT: rev-vdW-DF2's structures and vibrations, and each functional's single points. Doses are 10 Pa of the precursor for 2 s and 100 Pa of each co-reactant for 10 s. optB88-vdW is close kin to rev-vdW-DF2, and RPBE has no dispersion, which can give a molecule a false barrier to landing. The model has only the film's own surface and buries free carbon only where a quantity says so, so it can miss the decomposition that ends a real window. It assumes that by-products never return, so that an uphill cycle can run, that a dose of Si or B limits itself, and that just one layer of a compound film can react in a cycle, and mixes freely. It also assumes that H and a co-reactant's own species don't crowd the precursor's, though in DFT's layers they do. Many windows rest on that, so a note gives rev-vdW-DF2's value with shared crowding where it differs. Each cycle has its own list of steps, whose choice can change a carbon-bearing precursor's growth hundreds of times, and decide whether there is any. A full layer can jam, since a step's products need their whole size in it, which can give a false lack of growth. Growth can be very sensitive to those sizes: making one residue 7% smaller cut one cycle's a hundredfold, and giving fragments that differ only in H their own sizes, in place of one, moved some onsets by over 200 K, in several functionals alike. Growth counts as the film's where it's near its composition, the precursor doesn't go on depositing with its residues, and no one foreign solid stays favoured, with over one atom a nm² of its foreign elements on the face, through all the doses (in unlimited growth, the precursor's) of the last cycle, or of most of the last ones where they swing. One usually is after some dose, so a real film may be impure. Growth doesn't count as self-limited where a longer dose of the precursor, or of a co-reactant with Al or Zn, was found to raise the deposit steeply, to several layers. All four functionals put every checked deposition from a halide, a carbonyl or RuO4 too far uphill, by about half of its enthalpy's mean size, so a lack of growth, or etching, may be false even where they agree. This model missed our pass mark against published processes (70% of each outcome right, and temperatures within 50 K, better than guessing their median and 75% in order). So did an earlier version, whose cases guided its changes. It ran at its own doses, on flat faces, and is fitted to no case, but wasn't built blind to any. Growth counted, self-limited or not, at any temperature that the paper tried, unless one foreign solid stayed favoured. The figures are rev-vdW-DF2's. Its new cases are too few for a pass. Of 6 processes that grew the metal, it grew it in 3, but all of those are just old cases with one more dose. In 6 that grew an oxide or a nitride, it grew no metal, but nothing else either. For 7 precursors, its temperatures of decomposition were a mean 219 K from the published ones (42% of the absolute temperature; +162 K with its sign), or 120 K (23%; +40 K) if their carbon can become graphite, against 85 K for guessing their median. Many of the published ones are only upper bounds, and one is disputed. On the old cases, which are no test of the changes, it grew the metal in 19 of the 24 that did (RPBE in 4, and rev-vdW-DF2 in 2 if every adsorbate crowds every other), and wrongly in 3 of the 11 that didn't. It was off by 78 K (16%; +58 K) in 18 lowest reported temperatures of growth, against 47 K for guessing, and by 267 K (50%; +255 K) in 8 of decomposition, or 126 K (24%; +37 K) with graphite, against 86 K. Temperatures outside 50 to 650 °C count as those ends, and without graphite 9 of the 15 precursors didn't decompose below 650 °C. Most of the processes that grew the metal burn the ligands of Ru, Rh or Ir, and none confirms the model's growth from a chloride, or of a silicide or an aluminide. The model also missed our pass mark on published processes for Co, Cu, Ni, Pt, W and four nitrides, with no silicide or aluminide among them. They were listed beforehand, but the model was then changed after runs on closely related cycles, and a few weren't calculated. In rev-vdW-DF2 it grew the metal in 13 of 15 that did (7 if every adsorbate crowds every other, and 4 in RPBE), though two of those were only a Cu precursor's own decomposition. The count stayed at 13 until more of nitrogen's steps were added, which made it 14, but that came after these results had been seen, so the gain is no test. It grew the metal in just 2 of 12 more that had been set aside as poorer tests. It grew a conducting nitride in 2 of 10 that did, and only from 450 °C. Of 28 that gave an oxide, another nitride or nothing, it wrongly grew the conductor in 11 (4 with that crowding), and nothing in 14. With O₂ or O₃ as the only co-reactant, all 12 processes of Co, Cu, Ni and W really gave oxides, but it gave the metal in 7. It was off by a mean 122 K (23% of the absolute temperature; +89 K with its sign) in 11 lowest reported temperatures of growth, most of all on the nitrides, against 79 K for guessing their median. In 11 temperatures of decomposition, many only bounds and none on Cu or Ni, it was off by 264 K (51%; +264 K), or 135 K (26%; +84 K) with graphite, against 66 K. Those figures count as 650 °C the 2 that didn't grow below that, and the 7 that didn't decompose (1 with graphite)."], "members": [{"member": "(CH3)2NNH2", "note": "None up to 923 K in rev-vdW-DF2, r²SCAN+rVV10 and RPBE. With shared crowding, 623 K. How much of it would form wasn't calculated. The precursor's carbon has no sink in the model's main runs, so any that stays shuts the face, and limits the growth by assumption. A lack of deposition by the precursor alone, or a window's upper end, is therefore no sign that it's stable. In the other limit, if its carbon can also become graphite with no barrier, which may be too easy, the precursor alone first goes on depositing at 500 °C in rev-vdW-DF2. Only bare C atoms and chains become graphite, so any other fragments can jam the face, and delay that by over 100 K. Each functional takes free Ni(tmeda)Cl2 at its own lowest spin, with 0 unpaired electrons in rev-vdW-DF2, but 2 in r²SCAN+rVV10 and 2 in RPBE. On the face they all began from rev-vdW-DF2's spin, so one that favours another may bind it too weakly, by up to several tenths of an eV."}, {"member": "(CH3)3CNH2", "note": "None up to 923 K in rev-vdW-DF2, r²SCAN+rVV10, optB88-vdW and RPBE. How much of it would form wasn't calculated. The precursor's carbon has no sink in the model's main runs, so any that stays shuts the face, and limits the growth by assumption. A lack of deposition by the precursor alone, or a window's upper end, is therefore no sign that it's stable. In the other limit, if its carbon can also become graphite with no barrier, which may be too easy, the precursor alone first goes on depositing at 500 °C in rev-vdW-DF2. Only bare C atoms and chains become graphite, so any other fragments can jam the face, and delay that by over 100 K. Each functional takes free Ni(tmeda)Cl2 at its own lowest spin, with 0 unpaired electrons in rev-vdW-DF2, but 2 in r²SCAN+rVV10 and 2 in RPBE. On the face they all began from rev-vdW-DF2's spin, so one that favours another may bind it too weakly, by up to several tenths of an eV."}, {"member": "Al(CH3)3", "note": "None up to 923 K in rev-vdW-DF2, r²SCAN+rVV10, optB88-vdW and RPBE. With shared crowding, 773 K. How much of it would form wasn't calculated. The precursor's carbon has no sink in the model's main runs, so any that stays shuts the face, and limits the growth by assumption. A lack of deposition by the precursor alone, or a window's upper end, is therefore no sign that it's stable. In the other limit, if its carbon can also become graphite with no barrier, which may be too easy, the precursor alone first goes on depositing at 500 °C in rev-vdW-DF2. Only bare C atoms and chains become graphite, so any other fragments can jam the face, and delay that by over 100 K. Each functional takes free Ni(tmeda)Cl2 at its own lowest spin, with 0 unpaired electrons in rev-vdW-DF2, but 2 in r²SCAN+rVV10 and 2 in RPBE. On the face they all began from rev-vdW-DF2's spin, so one that favours another may bind it too weakly, by up to several tenths of an eV."}, {"member": "AlH3(N(CH3)3)", "note": "None up to 923 K in rev-vdW-DF2, r²SCAN+rVV10, optB88-vdW and RPBE. The precursor's carbon has no sink in the model's main runs, so any that stays shuts the face, and limits the growth by assumption. A lack of deposition by the precursor alone, or a window's upper end, is therefore no sign that it's stable. In the other limit, if its carbon can also become graphite with no barrier, which may be too easy, the precursor alone first goes on depositing at 500 °C in rev-vdW-DF2. Only bare C atoms and chains become graphite, so any other fragments can jam the face, and delay that by over 100 K. AlCl leaves as fast as its vapour pressure in the model allows at 175 to 200 °C in rev-vdW-DF2; 275 °C in r²SCAN+rVV10; 200 to 225 °C in optB88-vdW. That rate is an upper bound, and the pressure can be several powers of ten off, so any etching, onset or end of growth there is unsure. Each functional takes free Ni(tmeda)Cl2 at its own lowest spin, with 0 unpaired electrons in rev-vdW-DF2, but 2 in r²SCAN+rVV10 and 2 in RPBE. On the face they all began from rev-vdW-DF2's spin, so one that favours another may bind it too weakly, by up to several tenths of an eV."}, {"member": "B2H6", "note": "None up to 923 K in rev-vdW-DF2, r²SCAN+rVV10, optB88-vdW and RPBE. How much of it would form wasn't calculated. The precursor's carbon has no sink in the model's main runs, so any that stays shuts the face, and limits the growth by assumption. A lack of deposition by the precursor alone, or a window's upper end, is therefore no sign that it's stable. In the other limit, if its carbon can also become graphite with no barrier, which may be too easy, the precursor alone first goes on depositing at 500 °C in rev-vdW-DF2. Only bare C atoms and chains become graphite, so any other fragments can jam the face, and delay that by over 100 K. Each functional takes free Ni(tmeda)Cl2 at its own lowest spin, with 0 unpaired electrons in rev-vdW-DF2, but 2 in r²SCAN+rVV10 and 2 in RPBE. On the face they all began from rev-vdW-DF2's spin, so one that favours another may bind it too weakly, by up to several tenths of an eV. At 350 to 400 °C in optB88-vdW growth counts as unlimited only because it's over 30 atoms a nm². It may be saturated, since one layer of Si or B can reduce about 40. At 250 to 275 °C in optB88-vdW the cycles don't settle, but swing, and their mean is given. Such swings need the model's uniform layer, and may not be real. Near or below the simulated amounts of B*, DFT's layers rebuild the face or react, so their saturation is unsure, and a real face may go on reacting."}, {"member": "CH3CH(CH3)OH", "note": "None up to 923 K in rev-vdW-DF2, optB88-vdW and RPBE. The cycles already deposit from 748 K in rev-vdW-DF2 (solid C), 723 K in optB88-vdW (solid C) and 623 K in RPBE (solid C), and only the favouring of that solid keeps this from counting. How much of it would form wasn't calculated. With no Hubbard U, rev-vdW-DF2 forms NiO from its elements with a static energy of -1.50 eV, 40% less in size than r²SCAN+rVV10's -2.51, so it may miss an oxide. The precursor's carbon has no sink in the model's main runs, so any that stays shuts the face, and limits the growth by assumption. A lack of deposition by the precursor alone, or a window's upper end, is therefore no sign that it's stable. In the other limit, if its carbon can also become graphite with no barrier, which may be too easy, the precursor alone first goes on depositing at 500 °C in rev-vdW-DF2. Only bare C atoms and chains become graphite, so any other fragments can jam the face, and delay that by over 100 K. Each functional takes free Ni(tmeda)Cl2 at its own lowest spin, with 0 unpaired electrons in rev-vdW-DF2, but 2 in r²SCAN+rVV10 and 2 in RPBE. On the face they all began from rev-vdW-DF2's spin, so one that favours another may bind it too weakly, by up to several tenths of an eV.", "r²SCAN+rVV10": 748.0}, {"member": "CH3CH2I and then H2", "note": "The cycles already deposit from 548 K in RPBE (solid C), and only the favouring of that solid keeps this from counting. How much of it would form wasn't calculated. The precursor's carbon has no sink in the model's main runs, so any that stays shuts the face, and limits the growth by assumption. A lack of deposition by the precursor alone, or a window's upper end, is therefore no sign that it's stable. In the other limit, if its carbon can also become graphite with no barrier, which may be too easy, the precursor alone first goes on depositing at 500 °C in rev-vdW-DF2. Only bare C atoms and chains become graphite, so any other fragments can jam the face, and delay that by over 100 K. Each functional takes free Ni(tmeda)Cl2 at its own lowest spin, with 0 unpaired electrons in rev-vdW-DF2, but 2 in r²SCAN+rVV10 and 2 in RPBE. On the face they all began from rev-vdW-DF2's spin, so one that favours another may bind it too weakly, by up to several tenths of an eV.", "rev-vdW-DF2": 448.0, "r²SCAN+rVV10": 548.0, "optB88-vdW": 423.0}, {"member": "CH3CH2OH", "note": "None up to 923 K in rev-vdW-DF2, optB88-vdW and RPBE. The cycles already deposit from 698 K in rev-vdW-DF2 (solid C), 698 K in optB88-vdW (solid C) and 623 K in RPBE (solid C), and only the favouring of that solid keeps this from counting. How much of it would form wasn't calculated. With no Hubbard U, rev-vdW-DF2 forms NiO from its elements with a static energy of -1.50 eV, 40% less in size than r²SCAN+rVV10's -2.51, so it may miss an oxide. The precursor's carbon has no sink in the model's main runs, so any that stays shuts the face, and limits the growth by assumption. A lack of deposition by the precursor alone, or a window's upper end, is therefore no sign that it's stable. In the other limit, if its carbon can also become graphite with no barrier, which may be too easy, the precursor alone first goes on depositing at 500 °C in rev-vdW-DF2. Only bare C atoms and chains become graphite, so any other fragments can jam the face, and delay that by over 100 K. Each functional takes free Ni(tmeda)Cl2 at its own lowest spin, with 0 unpaired electrons in rev-vdW-DF2, but 2 in r²SCAN+rVV10 and 2 in RPBE. On the face they all began from rev-vdW-DF2's spin, so one that favours another may bind it too weakly, by up to several tenths of an eV.", "r²SCAN+rVV10": 748.0}, {"member": "CH3OH", "note": "None up to 923 K in rev-vdW-DF2, optB88-vdW and RPBE. The cycles already deposit from 723 K in rev-vdW-DF2 (solid C), 723 K in optB88-vdW (solid C) and 623 K in RPBE (solid C), and only the favouring of that solid keeps this from counting. How much of it would form wasn't calculated. With no Hubbard U, rev-vdW-DF2 forms NiO from its elements with a static energy of -1.50 eV, 40% less in size than r²SCAN+rVV10's -2.51, so it may miss an oxide. The precursor's carbon has no sink in the model's main runs, so any that stays shuts the face, and limits the growth by assumption. A lack of deposition by the precursor alone, or a window's upper end, is therefore no sign that it's stable. In the other limit, if its carbon can also become graphite with no barrier, which may be too easy, the precursor alone first goes on depositing at 500 °C in rev-vdW-DF2. Only bare C atoms and chains become graphite, so any other fragments can jam the face, and delay that by over 100 K. Each functional takes free Ni(tmeda)Cl2 at its own lowest spin, with 0 unpaired electrons in rev-vdW-DF2, but 2 in r²SCAN+rVV10 and 2 in RPBE. On the face they all began from rev-vdW-DF2's spin, so one that favours another may bind it too weakly, by up to several tenths of an eV.", "r²SCAN+rVV10": 723.0}, {"member": "H2", "note": "None up to 923 K in RPBE. How much of it would form wasn't calculated. The precursor's carbon has no sink in the model's main runs, so any that stays shuts the face, and limits the growth by assumption. A lack of deposition by the precursor alone, or a window's upper end, is therefore no sign that it's stable. In the other limit, if its carbon can also become graphite with no barrier, which may be too easy, the precursor alone first goes on depositing at 500 °C in rev-vdW-DF2. Only bare C atoms and chains become graphite, so any other fragments can jam the face, and delay that by over 100 K. Each functional takes free Ni(tmeda)Cl2 at its own lowest spin, with 0 unpaired electrons in rev-vdW-DF2, but 2 in r²SCAN+rVV10 and 2 in RPBE. On the face they all began from rev-vdW-DF2's spin, so one that favours another may bind it too weakly, by up to several tenths of an eV.", "rev-vdW-DF2": 448.0, "r²SCAN+rVV10": 548.0, "optB88-vdW": 423.0}, {"member": "H2O", "note": "None up to 923 K in rev-vdW-DF2, r²SCAN+rVV10 and RPBE. With shared crowding, 848 K. The cycles already deposit from 623 K in RPBE (solid C), and only the favouring of that solid keeps this from counting. How much of it would form wasn't calculated. With no Hubbard U, rev-vdW-DF2 forms NiO from its elements with a static energy of -1.50 eV, 40% less in size than r²SCAN+rVV10's -2.51, so it may miss an oxide. The precursor's carbon has no sink in the model's main runs, so any that stays shuts the face, and limits the growth by assumption. A lack of deposition by the precursor alone, or a window's upper end, is therefore no sign that it's stable. In the other limit, if its carbon can also become graphite with no barrier, which may be too easy, the precursor alone first goes on depositing at 500 °C in rev-vdW-DF2. Only bare C atoms and chains become graphite, so any other fragments can jam the face, and delay that by over 100 K. Each functional takes free Ni(tmeda)Cl2 at its own lowest spin, with 0 unpaired electrons in rev-vdW-DF2, but 2 in r²SCAN+rVV10 and 2 in RPBE. On the face they all began from rev-vdW-DF2's spin, so one that favours another may bind it too weakly, by up to several tenths of an eV.", "optB88-vdW": 848.0}, {"member": "H2O2", "note": "None up to 923 K in rev-vdW-DF2, r²SCAN+rVV10 and RPBE. With shared crowding, 848 K. The cycles already deposit from 748 K in RPBE (solid C), and only the favouring of that solid keeps this from counting. How much of it would form wasn't calculated. With no Hubbard U, rev-vdW-DF2 forms NiO from its elements with a static energy of -1.50 eV, 40% less in size than r²SCAN+rVV10's -2.51, so it may miss an oxide. The precursor's carbon has no sink in the model's main runs, so any that stays shuts the face, and limits the growth by assumption. A lack of deposition by the precursor alone, or a window's upper end, is therefore no sign that it's stable. In the other limit, if its carbon can also become graphite with no barrier, which may be too easy, the precursor alone first goes on depositing at 500 °C in rev-vdW-DF2. Only bare C atoms and chains become graphite, so any other fragments can jam the face, and delay that by over 100 K. Each functional takes free Ni(tmeda)Cl2 at its own lowest spin, with 0 unpaired electrons in rev-vdW-DF2, but 2 in r²SCAN+rVV10 and 2 in RPBE. On the face they all began from rev-vdW-DF2's spin, so one that favours another may bind it too weakly, by up to several tenths of an eV.", "optB88-vdW": 873.0}, {"member": "HCHO", "note": "None up to 923 K in RPBE. With shared crowding, 548 K. How much of it would form wasn't calculated. At 300 °C rev-vdW-DF2 favours solid C after HCHO, by 0.85 eV an atom. The model keeps such atoms on top, for another dose to remove, so a real film may be less pure, or that solid. With no Hubbard U, rev-vdW-DF2 forms NiO from its elements with a static energy of -1.50 eV, 40% less in size than r²SCAN+rVV10's -2.51, so it may miss an oxide. The precursor's carbon has no sink in the model's main runs, so any that stays shuts the face, and limits the growth by assumption. A lack of deposition by the precursor alone, or a window's upper end, is therefore no sign that it's stable. In the other limit, if its carbon can also become graphite with no barrier, which may be too easy, the precursor alone first goes on depositing at 500 °C in rev-vdW-DF2. Only bare C atoms and chains become graphite, so any other fragments can jam the face, and delay that by over 100 K. Each functional takes free Ni(tmeda)Cl2 at its own lowest spin, with 0 unpaired electrons in rev-vdW-DF2, but 2 in r²SCAN+rVV10 and 2 in RPBE. On the face they all began from rev-vdW-DF2's spin, so one that favours another may bind it too weakly, by up to several tenths of an eV."}, {"member": "HCOOH", "note": "None up to 923 K in RPBE. With shared crowding, 548 K. How much of it would form wasn't calculated. With no Hubbard U, rev-vdW-DF2 forms NiO from its elements with a static energy of -1.50 eV, 40% less in size than r²SCAN+rVV10's -2.51, so it may miss an oxide. The precursor's carbon has no sink in the model's main runs, so any that stays shuts the face, and limits the growth by assumption. A lack of deposition by the precursor alone, or a window's upper end, is therefore no sign that it's stable. In the other limit, if its carbon can also become graphite with no barrier, which may be too easy, the precursor alone first goes on depositing at 500 °C in rev-vdW-DF2. Only bare C atoms and chains become graphite, so any other fragments can jam the face, and delay that by over 100 K. Each functional takes free Ni(tmeda)Cl2 at its own lowest spin, with 0 unpaired electrons in rev-vdW-DF2, but 2 in r²SCAN+rVV10 and 2 in RPBE. On the face they all began from rev-vdW-DF2's spin, so one that favours another may bind it too weakly, by up to several tenths of an eV.", "rev-vdW-DF2": 523.0, "r²SCAN+rVV10": 598.0}, {"member": "HI and then H2", "note": "None up to 923 K in RPBE. With shared crowding, none. The precursor's carbon has no sink in the model's main runs, so any that stays shuts the face, and limits the growth by assumption. A lack of deposition by the precursor alone, or a window's upper end, is therefore no sign that it's stable. In the other limit, if its carbon can also become graphite with no barrier, which may be too easy, the precursor alone first goes on depositing at 500 °C in rev-vdW-DF2. Only bare C atoms and chains become graphite, so any other fragments can jam the face, and delay that by over 100 K. Each functional takes free Ni(tmeda)Cl2 at its own lowest spin, with 0 unpaired electrons in rev-vdW-DF2, but 2 in r²SCAN+rVV10 and 2 in RPBE. On the face they all began from rev-vdW-DF2's spin, so one that favours another may bind it too weakly, by up to several tenths of an eV.", "rev-vdW-DF2": 448.0, "r²SCAN+rVV10": 548.0, "optB88-vdW": 423.0}, {"member": "N2H4", "note": "How much of it would form wasn't calculated. At 350 °C rev-vdW-DF2 favours solid Ni3N (which is unstable to its elements at 300 °C, and so stands for an impure film) after N2H4, by 0.10 eV an atom. The model keeps such atoms on top, for another dose to remove, so a real film may be less pure, or that solid. The precursor's carbon has no sink in the model's main runs, so any that stays shuts the face, and limits the growth by assumption. A lack of deposition by the precursor alone, or a window's upper end, is therefore no sign that it's stable. In the other limit, if its carbon can also become graphite with no barrier, which may be too easy, the precursor alone first goes on depositing at 500 °C in rev-vdW-DF2. Only bare C atoms and chains become graphite, so any other fragments can jam the face, and delay that by over 100 K. Each functional takes free Ni(tmeda)Cl2 at its own lowest spin, with 0 unpaired electrons in rev-vdW-DF2, but 2 in r²SCAN+rVV10 and 2 in RPBE. On the face they all began from rev-vdW-DF2's spin, so one that favours another may bind it too weakly, by up to several tenths of an eV. Near or below the simulated amounts of N*, DFT's layers rebuild the face or react, so their saturation is unsure, and a real face may go on reacting.", "r²SCAN+rVV10": 598.0, "optB88-vdW": 598.0}, {"member": "N2O", "note": "None up to 923 K in rev-vdW-DF2, r²SCAN+rVV10 and RPBE. With shared crowding, 848 K. The cycles already deposit from 623 K in RPBE (solid C), and only the favouring of that solid keeps this from counting. How much of it would form wasn't calculated. With no Hubbard U, rev-vdW-DF2 forms NiO from its elements with a static energy of -1.50 eV, 40% less in size than r²SCAN+rVV10's -2.51, so it may miss an oxide. The precursor's carbon has no sink in the model's main runs, so any that stays shuts the face, and limits the growth by assumption. A lack of deposition by the precursor alone, or a window's upper end, is therefore no sign that it's stable. In the other limit, if its carbon can also become graphite with no barrier, which may be too easy, the precursor alone first goes on depositing at 500 °C in rev-vdW-DF2. Only bare C atoms and chains become graphite, so any other fragments can jam the face, and delay that by over 100 K. Each functional takes free Ni(tmeda)Cl2 at its own lowest spin, with 0 unpaired electrons in rev-vdW-DF2, but 2 in r²SCAN+rVV10 and 2 in RPBE. On the face they all began from rev-vdW-DF2's spin, so one that favours another may bind it too weakly, by up to several tenths of an eV.", "optB88-vdW": 848.0}, {"member": "NH3", "note": "None up to 923 K in RPBE. With shared crowding, 723 K. The cycles already deposit from 548 K in rev-vdW-DF2 (solid Ni3N), 548 K in optB88-vdW (solid Ni3N) and 623 K in RPBE (solid C), and only the favouring of that solid keeps this from counting. How much of it would form wasn't calculated. At 350 °C rev-vdW-DF2 favours solid Ni3N (which is unstable to its elements at 300 °C, and so stands for an impure film) after NH3, by 0.05 eV an atom. The model keeps such atoms on top, for another dose to remove, so a real film may be less pure, or that solid. The precursor's carbon has no sink in the model's main runs, so any that stays shuts the face, and limits the growth by assumption. A lack of deposition by the precursor alone, or a window's upper end, is therefore no sign that it's stable. In the other limit, if its carbon can also become graphite with no barrier, which may be too easy, the precursor alone first goes on depositing at 500 °C in rev-vdW-DF2. Only bare C atoms and chains become graphite, so any other fragments can jam the face, and delay that by over 100 K. Each functional takes free Ni(tmeda)Cl2 at its own lowest spin, with 0 unpaired electrons in rev-vdW-DF2, but 2 in r²SCAN+rVV10 and 2 in RPBE. On the face they all began from rev-vdW-DF2's spin, so one that favours another may bind it too weakly, by up to several tenths of an eV. Near or below the simulated amounts of N*, DFT's layers rebuild the face or react, so their saturation is unsure, and a real face may go on reacting.", "r²SCAN+rVV10": 648.0, "optB88-vdW": 598.0}, {"member": "NH3 and then H2", "note": "The cycles already deposit from 548 K in RPBE (solid C), and only the favouring of that solid keeps this from counting. How much of it would form wasn't calculated. At 300 °C rev-vdW-DF2 favours solid Ni3N (which is unstable to its elements at 300 °C, and so stands for an impure film) after NH3, by 0.07 eV an atom. The model keeps such atoms on top, for another dose to remove, so a real film may be less pure, or that solid. The precursor's carbon has no sink in the model's main runs, so any that stays shuts the face, and limits the growth by assumption. A lack of deposition by the precursor alone, or a window's upper end, is therefore no sign that it's stable. In the other limit, if its carbon can also become graphite with no barrier, which may be too easy, the precursor alone first goes on depositing at 500 °C in rev-vdW-DF2. Only bare C atoms and chains become graphite, so any other fragments can jam the face, and delay that by over 100 K. Each functional takes free Ni(tmeda)Cl2 at its own lowest spin, with 0 unpaired electrons in rev-vdW-DF2, but 2 in r²SCAN+rVV10 and 2 in RPBE. On the face they all began from rev-vdW-DF2's spin, so one that favours another may bind it too weakly, by up to several tenths of an eV.", "rev-vdW-DF2": 448.0, "r²SCAN+rVV10": 548.0, "optB88-vdW": 423.0}, {"member": "O2", "note": "None up to 923 K in rev-vdW-DF2, r²SCAN+rVV10 and RPBE. With shared crowding, 848 K. The cycles already deposit from 748 K in RPBE (solid C), and only the favouring of that solid keeps this from counting. How much of it would form wasn't calculated. With O2 or O3 alone, all 12 checked published processes of Co, Cu, Ni and W gave oxides, which can't grow in these cycles, so the growth of metallic Ni is probably false. With no Hubbard U, rev-vdW-DF2 forms NiO from its elements with a static energy of -1.50 eV, 40% less in size than r²SCAN+rVV10's -2.51, so it may miss an oxide. The precursor's carbon has no sink in the model's main runs, so any that stays shuts the face, and limits the growth by assumption. A lack of deposition by the precursor alone, or a window's upper end, is therefore no sign that it's stable. In the other limit, if its carbon can also become graphite with no barrier, which may be too easy, the precursor alone first goes on depositing at 500 °C in rev-vdW-DF2. Only bare C atoms and chains become graphite, so any other fragments can jam the face, and delay that by over 100 K. NiO leaves as fast as its vapour pressure in the model allows at 550 to 650 °C in RPBE. That rate is an upper bound, and the pressure can be several powers of ten off, so any etching, onset or end of growth there is unsure. Each functional takes free Ni(tmeda)Cl2 at its own lowest spin, with 0 unpaired electrons in rev-vdW-DF2, but 2 in r²SCAN+rVV10 and 2 in RPBE. On the face they all began from rev-vdW-DF2's spin, so one that favours another may bind it too weakly, by up to several tenths of an eV.", "optB88-vdW": 873.0}, {"member": "O2 and then CH3OH", "note": "None up to 923 K in r²SCAN+rVV10 and RPBE. The cycles already deposit from 848 K in r²SCAN+rVV10 (solid NiO) and 748 K in RPBE (solid C), and only the favouring of that solid keeps this from counting. How much of it would form wasn't calculated. With no Hubbard U, rev-vdW-DF2 forms NiO from its elements with a static energy of -1.50 eV, 40% less in size than r²SCAN+rVV10's -2.51, so it may miss an oxide. The precursor's carbon has no sink in the model's main runs, so any that stays shuts the face, and limits the growth by assumption. A lack of deposition by the precursor alone, or a window's upper end, is therefore no sign that it's stable. In the other limit, if its carbon can also become graphite with no barrier, which may be too easy, the precursor alone first goes on depositing at 500 °C in rev-vdW-DF2. Only bare C atoms and chains become graphite, so any other fragments can jam the face, and delay that by over 100 K. NiO leaves as fast as its vapour pressure in the model allows at 550 to 650 °C in RPBE. That rate is an upper bound, and the pressure can be several powers of ten off, so any etching, onset or end of growth there is unsure. Each functional takes free Ni(tmeda)Cl2 at its own lowest spin, with 0 unpaired electrons in rev-vdW-DF2, but 2 in r²SCAN+rVV10 and 2 in RPBE. On the face they all began from rev-vdW-DF2's spin, so one that favours another may bind it too weakly, by up to several tenths of an eV.", "rev-vdW-DF2": 823.0, "optB88-vdW": 848.0}, {"member": "O2 and then H2", "note": "The cycles already deposit from 548 K in RPBE (solid C), and only the favouring of that solid keeps this from counting. How much of it would form wasn't calculated. At 275 °C rev-vdW-DF2 favours solid NiO after O2, by 0.42 eV an atom. The model keeps such atoms on top, for another dose to remove, so a real film may be less pure, or that solid. With no Hubbard U, rev-vdW-DF2 forms NiO from its elements with a static energy of -1.50 eV, 40% less in size than r²SCAN+rVV10's -2.51, so it may miss an oxide. The precursor's carbon has no sink in the model's main runs, so any that stays shuts the face, and limits the growth by assumption. A lack of deposition by the precursor alone, or a window's upper end, is therefore no sign that it's stable. In the other limit, if its carbon can also become graphite with no barrier, which may be too easy, the precursor alone first goes on depositing at 500 °C in rev-vdW-DF2. Only bare C atoms and chains become graphite, so any other fragments can jam the face, and delay that by over 100 K. NiO leaves as fast as its vapour pressure in the model allows at 550 to 650 °C in RPBE. That rate is an upper bound, and the pressure can be several powers of ten off, so any etching, onset or end of growth there is unsure. Each functional takes free Ni(tmeda)Cl2 at its own lowest spin, with 0 unpaired electrons in rev-vdW-DF2, but 2 in r²SCAN+rVV10 and 2 in RPBE. On the face they all began from rev-vdW-DF2's spin, so one that favours another may bind it too weakly, by up to several tenths of an eV.", "rev-vdW-DF2": 423.0, "r²SCAN+rVV10": 473.0, "optB88-vdW": 423.0}, {"member": "O2 and then NH3", "note": "The cycles already deposit from 523 K in r²SCAN+rVV10 (solid C) and 548 K in optB88-vdW (solid Ni3N), and only the favouring of that solid keeps this from counting. How much of it would form wasn't calculated. At 350 °C rev-vdW-DF2 favours solid NiO after O2, by 0.38 eV an atom; and Ni3N (which is unstable to its elements at 300 °C, and so stands for an impure film) after NH3, by 0.05 eV an atom. The model keeps such atoms on top, for another dose to remove, so a real film may be less pure, or that solid. With no Hubbard U, rev-vdW-DF2 forms NiO from its elements with a static energy of -1.50 eV, 40% less in size than r²SCAN+rVV10's -2.51, so it may miss an oxide. The precursor's carbon has no sink in the model's main runs, so any that stays shuts the face, and limits the growth by assumption. A lack of deposition by the precursor alone, or a window's upper end, is therefore no sign that it's stable. In the other limit, if its carbon can also become graphite with no barrier, which may be too easy, the precursor alone first goes on depositing at 500 °C in rev-vdW-DF2. Only bare C atoms and chains become graphite, so any other fragments can jam the face, and delay that by over 100 K. NiO leaves as fast as its vapour pressure in the model allows at 550 to 650 °C in RPBE. That rate is an upper bound, and the pressure can be several powers of ten off, so any etching, onset or end of growth there is unsure. Each functional takes free Ni(tmeda)Cl2 at its own lowest spin, with 0 unpaired electrons in rev-vdW-DF2, but 2 in r²SCAN+rVV10 and 2 in RPBE. On the face they all began from rev-vdW-DF2's spin, so one that favours another may bind it too weakly, by up to several tenths of an eV. Near or below the simulated amounts of N*, DFT's layers rebuild the face or react, so their saturation is unsure, and a real face may go on reacting.", "r²SCAN+rVV10": 548.0}, {"member": "O3", "note": "None up to 923 K in rev-vdW-DF2, r²SCAN+rVV10 and RPBE. With shared crowding, 848 K. The cycles already deposit from 748 K in RPBE (solid C), and only the favouring of that solid keeps this from counting. How much of it would form wasn't calculated. With O2 or O3 alone, all 12 checked published processes of Co, Cu, Ni and W gave oxides, which can't grow in these cycles, so the growth of metallic Ni is probably false. With no Hubbard U, rev-vdW-DF2 forms NiO from its elements with a static energy of -1.50 eV, 40% less in size than r²SCAN+rVV10's -2.51, so it may miss an oxide. The precursor's carbon has no sink in the model's main runs, so any that stays shuts the face, and limits the growth by assumption. A lack of deposition by the precursor alone, or a window's upper end, is therefore no sign that it's stable. In the other limit, if its carbon can also become graphite with no barrier, which may be too easy, the precursor alone first goes on depositing at 500 °C in rev-vdW-DF2. Only bare C atoms and chains become graphite, so any other fragments can jam the face, and delay that by over 100 K. NiO leaves as fast as its vapour pressure in the model allows at 550 to 650 °C in RPBE. That rate is an upper bound, and the pressure can be several powers of ten off, so any etching, onset or end of growth there is unsure. Each functional takes free Ni(tmeda)Cl2 at its own lowest spin, with 0 unpaired electrons in rev-vdW-DF2, but 2 in r²SCAN+rVV10 and 2 in RPBE. On the face they all began from rev-vdW-DF2's spin, so one that favours another may bind it too weakly, by up to several tenths of an eV.", "optB88-vdW": 873.0}, {"member": "O3 and then H2", "note": "The cycles already deposit from 548 K in RPBE (solid C), and only the favouring of that solid keeps this from counting. How much of it would form wasn't calculated. At 275 °C rev-vdW-DF2 favours solid NiO after O3, by 0.46 eV an atom. The model keeps such atoms on top, for another dose to remove, so a real film may be less pure, or that solid. With no Hubbard U, rev-vdW-DF2 forms NiO from its elements with a static energy of -1.50 eV, 40% less in size than r²SCAN+rVV10's -2.51, so it may miss an oxide. The precursor's carbon has no sink in the model's main runs, so any that stays shuts the face, and limits the growth by assumption. A lack of deposition by the precursor alone, or a window's upper end, is therefore no sign that it's stable. In the other limit, if its carbon can also become graphite with no barrier, which may be too easy, the precursor alone first goes on depositing at 500 °C in rev-vdW-DF2. Only bare C atoms and chains become graphite, so any other fragments can jam the face, and delay that by over 100 K. NiO leaves as fast as its vapour pressure in the model allows at 550 to 650 °C in RPBE. That rate is an upper bound, and the pressure can be several powers of ten off, so any etching, onset or end of growth there is unsure. Each functional takes free Ni(tmeda)Cl2 at its own lowest spin, with 0 unpaired electrons in rev-vdW-DF2, but 2 in r²SCAN+rVV10 and 2 in RPBE. On the face they all began from rev-vdW-DF2's spin, so one that favours another may bind it too weakly, by up to several tenths of an eV.", "rev-vdW-DF2": 423.0, "r²SCAN+rVV10": 473.0, "optB88-vdW": 423.0}, {"member": "Si2H6", "note": "None up to 923 K in rev-vdW-DF2, r²SCAN+rVV10, optB88-vdW and RPBE. How much of it would form wasn't calculated. The precursor's carbon has no sink in the model's main runs, so any that stays shuts the face, and limits the growth by assumption. A lack of deposition by the precursor alone, or a window's upper end, is therefore no sign that it's stable. In the other limit, if its carbon can also become graphite with no barrier, which may be too easy, the precursor alone first goes on depositing at 500 °C in rev-vdW-DF2. Only bare C atoms and chains become graphite, so any other fragments can jam the face, and delay that by over 100 K. Each functional takes free Ni(tmeda)Cl2 at its own lowest spin, with 0 unpaired electrons in rev-vdW-DF2, but 2 in r²SCAN+rVV10 and 2 in RPBE. On the face they all began from rev-vdW-DF2's spin, so one that favours another may bind it too weakly, by up to several tenths of an eV. "}, {"member": "SiH(CH3)3", "note": "None up to 923 K in rev-vdW-DF2, r²SCAN+rVV10, optB88-vdW and RPBE. How much of it would form wasn't calculated. The precursor's carbon has no sink in the model's main runs, so any that stays shuts the face, and limits the growth by assumption. A lack of deposition by the precursor alone, or a window's upper end, is therefore no sign that it's stable. In the other limit, if its carbon can also become graphite with no barrier, which may be too easy, the precursor alone first goes on depositing at 500 °C in rev-vdW-DF2. Only bare C atoms and chains become graphite, so any other fragments can jam the face, and delay that by over 100 K. Each functional takes free Ni(tmeda)Cl2 at its own lowest spin, with 0 unpaired electrons in rev-vdW-DF2, but 2 in r²SCAN+rVV10 and 2 in RPBE. On the face they all began from rev-vdW-DF2's spin, so one that favours another may bind it too weakly, by up to several tenths of an eV."}, {"member": "SiH4", "note": "None up to 923 K in rev-vdW-DF2, r²SCAN+rVV10, optB88-vdW and RPBE. The cycles already deposit from 398 K in rev-vdW-DF2 (solid Ni2Si), 548 K in r²SCAN+rVV10 (solid Si), 373 K in optB88-vdW (solid Si3N4) and 548 K in RPBE (solid SiC), and only the favouring of that solid keeps this from counting. How much of it would form wasn't calculated. The precursor's carbon has no sink in the model's main runs, so any that stays shuts the face, and limits the growth by assumption. A lack of deposition by the precursor alone, or a window's upper end, is therefore no sign that it's stable. In the other limit, if its carbon can also become graphite with no barrier, which may be too easy, the precursor alone first goes on depositing at 500 °C in rev-vdW-DF2. Only bare C atoms and chains become graphite, so any other fragments can jam the face, and delay that by over 100 K. Each functional takes free Ni(tmeda)Cl2 at its own lowest spin, with 0 unpaired electrons in rev-vdW-DF2, but 2 in r²SCAN+rVV10 and 2 in RPBE. On the face they all began from rev-vdW-DF2's spin, so one that favours another may bind it too weakly, by up to several tenths of an eV. At 125 °C in rev-vdW-DF2; 50 to 100 °C in optB88-vdW the cycles don't settle, but swing, and their mean is given. Such swings need the model's uniform layer, and may not be real."}, {"member": "Zn(C2H5)2", "note": "None up to 923 K in rev-vdW-DF2, r²SCAN+rVV10, optB88-vdW and RPBE. How much of it would form wasn't calculated. The precursor's carbon has no sink in the model's main runs, so any that stays shuts the face, and limits the growth by assumption. A lack of deposition by the precursor alone, or a window's upper end, is therefore no sign that it's stable. In the other limit, if its carbon can also become graphite with no barrier, which may be too easy, the precursor alone first goes on depositing at 500 °C in rev-vdW-DF2. Only bare C atoms and chains become graphite, so any other fragments can jam the face, and delay that by over 100 K. Zn leaves as fast as its vapour pressure in the model allows at 50 to 175 °C in rev-vdW-DF2; 200 to 650 °C in r²SCAN+rVV10; 50 to 100 °C in optB88-vdW. That rate is an upper bound, and the pressure can be several powers of ten off, so any etching, onset or end of growth there is unsure. Each functional takes free Ni(tmeda)Cl2 at its own lowest spin, with 0 unpaired electrons in rev-vdW-DF2, but 2 in r²SCAN+rVV10 and 2 in RPBE. On the face they all began from rev-vdW-DF2's spin, so one that favours another may bind it too weakly, by up to several tenths of an eV. "}, {"member": "chd", "note": "None up to 923 K in RPBE. The cycles already deposit from 623 K in RPBE (solid C), and only the favouring of that solid keeps this from counting. How much of it would form wasn't calculated. The precursor's carbon has no sink in the model's main runs, so any that stays shuts the face, and limits the growth by assumption. A lack of deposition by the precursor alone, or a window's upper end, is therefore no sign that it's stable. In the other limit, if its carbon can also become graphite with no barrier, which may be too easy, the precursor alone first goes on depositing at 500 °C in rev-vdW-DF2. Only bare C atoms and chains become graphite, so any other fragments can jam the face, and delay that by over 100 K. Each functional takes free Ni(tmeda)Cl2 at its own lowest spin, with 0 unpaired electrons in rev-vdW-DF2, but 2 in r²SCAN+rVV10 and 2 in RPBE. On the face they all began from rev-vdW-DF2's spin, so one that favours another may bind it too weakly, by up to several tenths of an eV.", "rev-vdW-DF2": 448.0, "r²SCAN+rVV10": 548.0, "optB88-vdW": 448.0}]}, {"quantity": "the width of the film's window of self-limited growth up to 400 °C, in K (25 for each temperature in it)", "methods_and_checks": ["Our own mean-field simulations of thermal ALD on one face of the film, every 25 °C from 50 to 650 °C, with rate constants from plane-wave DFT: rev-vdW-DF2's structures and vibrations, and each functional's single points. Doses are 10 Pa of the precursor for 2 s and 100 Pa of each co-reactant for 10 s. optB88-vdW is close kin to rev-vdW-DF2, and RPBE has no dispersion, which can give a molecule a false barrier to landing. The model has only the film's own surface and buries free carbon only where a quantity says so, so it can miss the decomposition that ends a real window. It assumes that by-products never return, so that an uphill cycle can run, that a dose of Si or B limits itself, and that just one layer of a compound film can react in a cycle, and mixes freely. It also assumes that H and a co-reactant's own species don't crowd the precursor's, though in DFT's layers they do. Many windows rest on that, so a note gives rev-vdW-DF2's value with shared crowding where it differs. Each cycle has its own list of steps, whose choice can change a carbon-bearing precursor's growth hundreds of times, and decide whether there is any. A full layer can jam, since a step's products need their whole size in it, which can give a false lack of growth. Growth can be very sensitive to those sizes: making one residue 7% smaller cut one cycle's a hundredfold, and giving fragments that differ only in H their own sizes, in place of one, moved some onsets by over 200 K, in several functionals alike. Growth counts as the film's where it's near its composition, the precursor doesn't go on depositing with its residues, and no one foreign solid stays favoured, with over one atom a nm² of its foreign elements on the face, through all the doses (in unlimited growth, the precursor's) of the last cycle, or of most of the last ones where they swing. One usually is after some dose, so a real film may be impure. Growth doesn't count as self-limited where a longer dose of the precursor, or of a co-reactant with Al or Zn, was found to raise the deposit steeply, to several layers. All four functionals put every checked deposition from a halide, a carbonyl or RuO4 too far uphill, by about half of its enthalpy's mean size, so a lack of growth, or etching, may be false even where they agree. This model missed our pass mark against published processes (70% of each outcome right, and temperatures within 50 K, better than guessing their median and 75% in order). So did an earlier version, whose cases guided its changes. It ran at its own doses, on flat faces, and is fitted to no case, but wasn't built blind to any. Growth counted, self-limited or not, at any temperature that the paper tried, unless one foreign solid stayed favoured. The figures are rev-vdW-DF2's. Its new cases are too few for a pass. Of 6 processes that grew the metal, it grew it in 3, but all of those are just old cases with one more dose. In 6 that grew an oxide or a nitride, it grew no metal, but nothing else either. For 7 precursors, its temperatures of decomposition were a mean 219 K from the published ones (42% of the absolute temperature; +162 K with its sign), or 120 K (23%; +40 K) if their carbon can become graphite, against 85 K for guessing their median. Many of the published ones are only upper bounds, and one is disputed. On the old cases, which are no test of the changes, it grew the metal in 19 of the 24 that did (RPBE in 4, and rev-vdW-DF2 in 2 if every adsorbate crowds every other), and wrongly in 3 of the 11 that didn't. It was off by 78 K (16%; +58 K) in 18 lowest reported temperatures of growth, against 47 K for guessing, and by 267 K (50%; +255 K) in 8 of decomposition, or 126 K (24%; +37 K) with graphite, against 86 K. Temperatures outside 50 to 650 °C count as those ends, and without graphite 9 of the 15 precursors didn't decompose below 650 °C. Most of the processes that grew the metal burn the ligands of Ru, Rh or Ir, and none confirms the model's growth from a chloride, or of a silicide or an aluminide. The model also missed our pass mark on published processes for Co, Cu, Ni, Pt, W and four nitrides, with no silicide or aluminide among them. They were listed beforehand, but the model was then changed after runs on closely related cycles, and a few weren't calculated. In rev-vdW-DF2 it grew the metal in 13 of 15 that did (7 if every adsorbate crowds every other, and 4 in RPBE), though two of those were only a Cu precursor's own decomposition. The count stayed at 13 until more of nitrogen's steps were added, which made it 14, but that came after these results had been seen, so the gain is no test. It grew the metal in just 2 of 12 more that had been set aside as poorer tests. It grew a conducting nitride in 2 of 10 that did, and only from 450 °C. Of 28 that gave an oxide, another nitride or nothing, it wrongly grew the conductor in 11 (4 with that crowding), and nothing in 14. With O₂ or O₃ as the only co-reactant, all 12 processes of Co, Cu, Ni and W really gave oxides, but it gave the metal in 7. It was off by a mean 122 K (23% of the absolute temperature; +89 K with its sign) in 11 lowest reported temperatures of growth, most of all on the nitrides, against 79 K for guessing their median. In 11 temperatures of decomposition, many only bounds and none on Cu or Ni, it was off by 264 K (51%; +264 K), or 135 K (26%; +84 K) with graphite, against 66 K. Those figures count as 650 °C the 2 that didn't grow below that, and the 7 that didn't decompose (1 with graphite)."], "members": [{"member": "(CH3)2NNH2", "note": "With shared crowding, 25 K. The precursor's carbon has no sink in the model's main runs, so any that stays shuts the face, and limits the growth by assumption. A lack of deposition by the precursor alone, or a window's upper end, is therefore no sign that it's stable. In the other limit, if its carbon can also become graphite with no barrier, which may be too easy, the precursor alone first goes on depositing at 500 °C in rev-vdW-DF2. Only bare C atoms and chains become graphite, so any other fragments can jam the face, and delay that by over 100 K. Each functional takes free Ni(tmeda)Cl2 at its own lowest spin, with 0 unpaired electrons in rev-vdW-DF2, but 2 in r²SCAN+rVV10 and 2 in RPBE. On the face they all began from rev-vdW-DF2's spin, so one that favours another may bind it too weakly, by up to several tenths of an eV.", "rev-vdW-DF2": 0.0, "r²SCAN+rVV10": 0.0}, {"member": "(CH3)3CNH2", "note": "The precursor's carbon has no sink in the model's main runs, so any that stays shuts the face, and limits the growth by assumption. A lack of deposition by the precursor alone, or a window's upper end, is therefore no sign that it's stable. In the other limit, if its carbon can also become graphite with no barrier, which may be too easy, the precursor alone first goes on depositing at 500 °C in rev-vdW-DF2. Only bare C atoms and chains become graphite, so any other fragments can jam the face, and delay that by over 100 K. Each functional takes free Ni(tmeda)Cl2 at its own lowest spin, with 0 unpaired electrons in rev-vdW-DF2, but 2 in r²SCAN+rVV10 and 2 in RPBE. On the face they all began from rev-vdW-DF2's spin, so one that favours another may bind it too weakly, by up to several tenths of an eV.", "rev-vdW-DF2": 0.0, "r²SCAN+rVV10": 0.0, "optB88-vdW": 0.0}, {"member": "Al(CH3)3", "note": "The precursor's carbon has no sink in the model's main runs, so any that stays shuts the face, and limits the growth by assumption. A lack of deposition by the precursor alone, or a window's upper end, is therefore no sign that it's stable. In the other limit, if its carbon can also become graphite with no barrier, which may be too easy, the precursor alone first goes on depositing at 500 °C in rev-vdW-DF2. Only bare C atoms and chains become graphite, so any other fragments can jam the face, and delay that by over 100 K. Each functional takes free Ni(tmeda)Cl2 at its own lowest spin, with 0 unpaired electrons in rev-vdW-DF2, but 2 in r²SCAN+rVV10 and 2 in RPBE. On the face they all began from rev-vdW-DF2's spin, so one that favours another may bind it too weakly, by up to several tenths of an eV.", "rev-vdW-DF2": 0.0, "r²SCAN+rVV10": 0.0, "optB88-vdW": 0.0}, {"member": "AlH3(N(CH3)3)", "note": "The precursor's carbon has no sink in the model's main runs, so any that stays shuts the face, and limits the growth by assumption. A lack of deposition by the precursor alone, or a window's upper end, is therefore no sign that it's stable. In the other limit, if its carbon can also become graphite with no barrier, which may be too easy, the precursor alone first goes on depositing at 500 °C in rev-vdW-DF2. Only bare C atoms and chains become graphite, so any other fragments can jam the face, and delay that by over 100 K. AlCl leaves as fast as its vapour pressure in the model allows at 175 to 200 °C in rev-vdW-DF2; 275 °C in r²SCAN+rVV10; 200 to 225 °C in optB88-vdW. That rate is an upper bound, and the pressure can be several powers of ten off, so any etching, onset or end of growth there is unsure. Each functional takes free Ni(tmeda)Cl2 at its own lowest spin, with 0 unpaired electrons in rev-vdW-DF2, but 2 in r²SCAN+rVV10 and 2 in RPBE. On the face they all began from rev-vdW-DF2's spin, so one that favours another may bind it too weakly, by up to several tenths of an eV.", "rev-vdW-DF2": 0.0, "r²SCAN+rVV10": 0.0, "optB88-vdW": 0.0}, {"member": "B2H6", "note": "The precursor's carbon has no sink in the model's main runs, so any that stays shuts the face, and limits the growth by assumption. A lack of deposition by the precursor alone, or a window's upper end, is therefore no sign that it's stable. In the other limit, if its carbon can also become graphite with no barrier, which may be too easy, the precursor alone first goes on depositing at 500 °C in rev-vdW-DF2. Only bare C atoms and chains become graphite, so any other fragments can jam the face, and delay that by over 100 K. Each functional takes free Ni(tmeda)Cl2 at its own lowest spin, with 0 unpaired electrons in rev-vdW-DF2, but 2 in r²SCAN+rVV10 and 2 in RPBE. On the face they all began from rev-vdW-DF2's spin, so one that favours another may bind it too weakly, by up to several tenths of an eV. At 350 to 400 °C in optB88-vdW growth counts as unlimited only because it's over 30 atoms a nm². It may be saturated, since one layer of Si or B can reduce about 40. At 250 to 275 °C in optB88-vdW the cycles don't settle, but swing, and their mean is given. Such swings need the model's uniform layer, and may not be real. Near or below the simulated amounts of B*, DFT's layers rebuild the face or react, so their saturation is unsure, and a real face may go on reacting.", "rev-vdW-DF2": 0.0, "r²SCAN+rVV10": 0.0, "optB88-vdW": 0.0}, {"member": "CH3CH(CH3)OH", "note": "With no Hubbard U, rev-vdW-DF2 forms NiO from its elements with a static energy of -1.50 eV, 40% less in size than r²SCAN+rVV10's -2.51, so it may miss an oxide. The precursor's carbon has no sink in the model's main runs, so any that stays shuts the face, and limits the growth by assumption. A lack of deposition by the precursor alone, or a window's upper end, is therefore no sign that it's stable. In the other limit, if its carbon can also become graphite with no barrier, which may be too easy, the precursor alone first goes on depositing at 500 °C in rev-vdW-DF2. Only bare C atoms and chains become graphite, so any other fragments can jam the face, and delay that by over 100 K. Each functional takes free Ni(tmeda)Cl2 at its own lowest spin, with 0 unpaired electrons in rev-vdW-DF2, but 2 in r²SCAN+rVV10 and 2 in RPBE. On the face they all began from rev-vdW-DF2's spin, so one that favours another may bind it too weakly, by up to several tenths of an eV.", "rev-vdW-DF2": 0.0, "r²SCAN+rVV10": 0.0, "optB88-vdW": 0.0}, {"member": "CH3CH2I and then H2", "note": "The precursor's carbon has no sink in the model's main runs, so any that stays shuts the face, and limits the growth by assumption. A lack of deposition by the precursor alone, or a window's upper end, is therefore no sign that it's stable. In the other limit, if its carbon can also become graphite with no barrier, which may be too easy, the precursor alone first goes on depositing at 500 °C in rev-vdW-DF2. Only bare C atoms and chains become graphite, so any other fragments can jam the face, and delay that by over 100 K. Each functional takes free Ni(tmeda)Cl2 at its own lowest spin, with 0 unpaired electrons in rev-vdW-DF2, but 2 in r²SCAN+rVV10 and 2 in RPBE. On the face they all began from rev-vdW-DF2's spin, so one that favours another may bind it too weakly, by up to several tenths of an eV.", "rev-vdW-DF2": 250.0, "r²SCAN+rVV10": 150.0, "optB88-vdW": 275.0}, {"member": "CH3CH2OH", "note": "With no Hubbard U, rev-vdW-DF2 forms NiO from its elements with a static energy of -1.50 eV, 40% less in size than r²SCAN+rVV10's -2.51, so it may miss an oxide. The precursor's carbon has no sink in the model's main runs, so any that stays shuts the face, and limits the growth by assumption. A lack of deposition by the precursor alone, or a window's upper end, is therefore no sign that it's stable. In the other limit, if its carbon can also become graphite with no barrier, which may be too easy, the precursor alone first goes on depositing at 500 °C in rev-vdW-DF2. Only bare C atoms and chains become graphite, so any other fragments can jam the face, and delay that by over 100 K. Each functional takes free Ni(tmeda)Cl2 at its own lowest spin, with 0 unpaired electrons in rev-vdW-DF2, but 2 in r²SCAN+rVV10 and 2 in RPBE. On the face they all began from rev-vdW-DF2's spin, so one that favours another may bind it too weakly, by up to several tenths of an eV.", "rev-vdW-DF2": 0.0, "r²SCAN+rVV10": 0.0, "optB88-vdW": 0.0}, {"member": "CH3OH", "note": "With no Hubbard U, rev-vdW-DF2 forms NiO from its elements with a static energy of -1.50 eV, 40% less in size than r²SCAN+rVV10's -2.51, so it may miss an oxide. The precursor's carbon has no sink in the model's main runs, so any that stays shuts the face, and limits the growth by assumption. A lack of deposition by the precursor alone, or a window's upper end, is therefore no sign that it's stable. In the other limit, if its carbon can also become graphite with no barrier, which may be too easy, the precursor alone first goes on depositing at 500 °C in rev-vdW-DF2. Only bare C atoms and chains become graphite, so any other fragments can jam the face, and delay that by over 100 K. Each functional takes free Ni(tmeda)Cl2 at its own lowest spin, with 0 unpaired electrons in rev-vdW-DF2, but 2 in r²SCAN+rVV10 and 2 in RPBE. On the face they all began from rev-vdW-DF2's spin, so one that favours another may bind it too weakly, by up to several tenths of an eV.", "rev-vdW-DF2": 0.0, "r²SCAN+rVV10": 0.0, "optB88-vdW": 0.0}, {"member": "H2", "note": "The precursor's carbon has no sink in the model's main runs, so any that stays shuts the face, and limits the growth by assumption. A lack of deposition by the precursor alone, or a window's upper end, is therefore no sign that it's stable. In the other limit, if its carbon can also become graphite with no barrier, which may be too easy, the precursor alone first goes on depositing at 500 °C in rev-vdW-DF2. Only bare C atoms and chains become graphite, so any other fragments can jam the face, and delay that by over 100 K. Each functional takes free Ni(tmeda)Cl2 at its own lowest spin, with 0 unpaired electrons in rev-vdW-DF2, but 2 in r²SCAN+rVV10 and 2 in RPBE. On the face they all began from rev-vdW-DF2's spin, so one that favours another may bind it too weakly, by up to several tenths of an eV.", "rev-vdW-DF2": 250.0, "r²SCAN+rVV10": 150.0, "optB88-vdW": 275.0}, {"member": "H2O", "note": "With no Hubbard U, rev-vdW-DF2 forms NiO from its elements with a static energy of -1.50 eV, 40% less in size than r²SCAN+rVV10's -2.51, so it may miss an oxide. The precursor's carbon has no sink in the model's main runs, so any that stays shuts the face, and limits the growth by assumption. A lack of deposition by the precursor alone, or a window's upper end, is therefore no sign that it's stable. In the other limit, if its carbon can also become graphite with no barrier, which may be too easy, the precursor alone first goes on depositing at 500 °C in rev-vdW-DF2. Only bare C atoms and chains become graphite, so any other fragments can jam the face, and delay that by over 100 K. Each functional takes free Ni(tmeda)Cl2 at its own lowest spin, with 0 unpaired electrons in rev-vdW-DF2, but 2 in r²SCAN+rVV10 and 2 in RPBE. On the face they all began from rev-vdW-DF2's spin, so one that favours another may bind it too weakly, by up to several tenths of an eV.", "rev-vdW-DF2": 0.0, "r²SCAN+rVV10": 0.0, "optB88-vdW": 0.0}, {"member": "H2O2", "note": "With no Hubbard U, rev-vdW-DF2 forms NiO from its elements with a static energy of -1.50 eV, 40% less in size than r²SCAN+rVV10's -2.51, so it may miss an oxide. The precursor's carbon has no sink in the model's main runs, so any that stays shuts the face, and limits the growth by assumption. A lack of deposition by the precursor alone, or a window's upper end, is therefore no sign that it's stable. In the other limit, if its carbon can also become graphite with no barrier, which may be too easy, the precursor alone first goes on depositing at 500 °C in rev-vdW-DF2. Only bare C atoms and chains become graphite, so any other fragments can jam the face, and delay that by over 100 K. Each functional takes free Ni(tmeda)Cl2 at its own lowest spin, with 0 unpaired electrons in rev-vdW-DF2, but 2 in r²SCAN+rVV10 and 2 in RPBE. On the face they all began from rev-vdW-DF2's spin, so one that favours another may bind it too weakly, by up to several tenths of an eV.", "rev-vdW-DF2": 0.0, "r²SCAN+rVV10": 0.0, "optB88-vdW": 0.0}, {"member": "HCHO", "note": "With shared crowding, 100 K. At 300 °C rev-vdW-DF2 favours solid C after HCHO, by 0.85 eV an atom. The model keeps such atoms on top, for another dose to remove, so a real film may be less pure, or that solid. With no Hubbard U, rev-vdW-DF2 forms NiO from its elements with a static energy of -1.50 eV, 40% less in size than r²SCAN+rVV10's -2.51, so it may miss an oxide. The precursor's carbon has no sink in the model's main runs, so any that stays shuts the face, and limits the growth by assumption. A lack of deposition by the precursor alone, or a window's upper end, is therefore no sign that it's stable. In the other limit, if its carbon can also become graphite with no barrier, which may be too easy, the precursor alone first goes on depositing at 500 °C in rev-vdW-DF2. Only bare C atoms and chains become graphite, so any other fragments can jam the face, and delay that by over 100 K. Each functional takes free Ni(tmeda)Cl2 at its own lowest spin, with 0 unpaired electrons in rev-vdW-DF2, but 2 in r²SCAN+rVV10 and 2 in RPBE. On the face they all began from rev-vdW-DF2's spin, so one that favours another may bind it too weakly, by up to several tenths of an eV.", "rev-vdW-DF2": 175.0, "r²SCAN+rVV10": 125.0, "optB88-vdW": 200.0}, {"member": "HCOOH", "note": "With shared crowding, 150 K. With no Hubbard U, rev-vdW-DF2 forms NiO from its elements with a static energy of -1.50 eV, 40% less in size than r²SCAN+rVV10's -2.51, so it may miss an oxide. The precursor's carbon has no sink in the model's main runs, so any that stays shuts the face, and limits the growth by assumption. A lack of deposition by the precursor alone, or a window's upper end, is therefore no sign that it's stable. In the other limit, if its carbon can also become graphite with no barrier, which may be too easy, the precursor alone first goes on depositing at 500 °C in rev-vdW-DF2. Only bare C atoms and chains become graphite, so any other fragments can jam the face, and delay that by over 100 K. Each functional takes free Ni(tmeda)Cl2 at its own lowest spin, with 0 unpaired electrons in rev-vdW-DF2, but 2 in r²SCAN+rVV10 and 2 in RPBE. On the face they all began from rev-vdW-DF2's spin, so one that favours another may bind it too weakly, by up to several tenths of an eV.", "rev-vdW-DF2": 175.0, "r²SCAN+rVV10": 100.0, "optB88-vdW": 200.0}, {"member": "HI and then H2", "note": "With shared crowding, 0 K. The precursor's carbon has no sink in the model's main runs, so any that stays shuts the face, and limits the growth by assumption. A lack of deposition by the precursor alone, or a window's upper end, is therefore no sign that it's stable. In the other limit, if its carbon can also become graphite with no barrier, which may be too easy, the precursor alone first goes on depositing at 500 °C in rev-vdW-DF2. Only bare C atoms and chains become graphite, so any other fragments can jam the face, and delay that by over 100 K. Each functional takes free Ni(tmeda)Cl2 at its own lowest spin, with 0 unpaired electrons in rev-vdW-DF2, but 2 in r²SCAN+rVV10 and 2 in RPBE. On the face they all began from rev-vdW-DF2's spin, so one that favours another may bind it too weakly, by up to several tenths of an eV.", "rev-vdW-DF2": 250.0, "r²SCAN+rVV10": 100.0, "optB88-vdW": 225.0}, {"member": "N2H4", "note": "With shared crowding, 100 K. At 350 °C rev-vdW-DF2 favours solid Ni3N (which is unstable to its elements at 300 °C, and so stands for an impure film) after N2H4, by 0.10 eV an atom. The model keeps such atoms on top, for another dose to remove, so a real film may be less pure, or that solid. The precursor's carbon has no sink in the model's main runs, so any that stays shuts the face, and limits the growth by assumption. A lack of deposition by the precursor alone, or a window's upper end, is therefore no sign that it's stable. In the other limit, if its carbon can also become graphite with no barrier, which may be too easy, the precursor alone first goes on depositing at 500 °C in rev-vdW-DF2. Only bare C atoms and chains become graphite, so any other fragments can jam the face, and delay that by over 100 K. Each functional takes free Ni(tmeda)Cl2 at its own lowest spin, with 0 unpaired electrons in rev-vdW-DF2, but 2 in r²SCAN+rVV10 and 2 in RPBE. On the face they all began from rev-vdW-DF2's spin, so one that favours another may bind it too weakly, by up to several tenths of an eV. Near or below the simulated amounts of N*, DFT's layers rebuild the face or react, so their saturation is unsure, and a real face may go on reacting.", "rev-vdW-DF2": 125.0, "r²SCAN+rVV10": 100.0, "optB88-vdW": 100.0}, {"member": "N2O", "note": "With no Hubbard U, rev-vdW-DF2 forms NiO from its elements with a static energy of -1.50 eV, 40% less in size than r²SCAN+rVV10's -2.51, so it may miss an oxide. The precursor's carbon has no sink in the model's main runs, so any that stays shuts the face, and limits the growth by assumption. A lack of deposition by the precursor alone, or a window's upper end, is therefore no sign that it's stable. In the other limit, if its carbon can also become graphite with no barrier, which may be too easy, the precursor alone first goes on depositing at 500 °C in rev-vdW-DF2. Only bare C atoms and chains become graphite, so any other fragments can jam the face, and delay that by over 100 K. Each functional takes free Ni(tmeda)Cl2 at its own lowest spin, with 0 unpaired electrons in rev-vdW-DF2, but 2 in r²SCAN+rVV10 and 2 in RPBE. On the face they all began from rev-vdW-DF2's spin, so one that favours another may bind it too weakly, by up to several tenths of an eV.", "rev-vdW-DF2": 0.0, "r²SCAN+rVV10": 0.0, "optB88-vdW": 0.0}, {"member": "NH3", "note": "With shared crowding, 0 K. At 350 °C rev-vdW-DF2 favours solid Ni3N (which is unstable to its elements at 300 °C, and so stands for an impure film) after NH3, by 0.05 eV an atom. The model keeps such atoms on top, for another dose to remove, so a real film may be less pure, or that solid. The precursor's carbon has no sink in the model's main runs, so any that stays shuts the face, and limits the growth by assumption. A lack of deposition by the precursor alone, or a window's upper end, is therefore no sign that it's stable. In the other limit, if its carbon can also become graphite with no barrier, which may be too easy, the precursor alone first goes on depositing at 500 °C in rev-vdW-DF2. Only bare C atoms and chains become graphite, so any other fragments can jam the face, and delay that by over 100 K. Each functional takes free Ni(tmeda)Cl2 at its own lowest spin, with 0 unpaired electrons in rev-vdW-DF2, but 2 in r²SCAN+rVV10 and 2 in RPBE. On the face they all began from rev-vdW-DF2's spin, so one that favours another may bind it too weakly, by up to several tenths of an eV. Near or below the simulated amounts of N*, DFT's layers rebuild the face or react, so their saturation is unsure, and a real face may go on reacting.", "rev-vdW-DF2": 125.0, "optB88-vdW": 100.0}, {"member": "NH3 and then H2", "note": "At 300 °C rev-vdW-DF2 favours solid Ni3N (which is unstable to its elements at 300 °C, and so stands for an impure film) after NH3, by 0.07 eV an atom. The model keeps such atoms on top, for another dose to remove, so a real film may be less pure, or that solid. The precursor's carbon has no sink in the model's main runs, so any that stays shuts the face, and limits the growth by assumption. A lack of deposition by the precursor alone, or a window's upper end, is therefore no sign that it's stable. In the other limit, if its carbon can also become graphite with no barrier, which may be too easy, the precursor alone first goes on depositing at 500 °C in rev-vdW-DF2. Only bare C atoms and chains become graphite, so any other fragments can jam the face, and delay that by over 100 K. Each functional takes free Ni(tmeda)Cl2 at its own lowest spin, with 0 unpaired electrons in rev-vdW-DF2, but 2 in r²SCAN+rVV10 and 2 in RPBE. On the face they all began from rev-vdW-DF2's spin, so one that favours another may bind it too weakly, by up to several tenths of an eV.", "rev-vdW-DF2": 250.0, "r²SCAN+rVV10": 150.0, "optB88-vdW": 275.0}, {"member": "O2", "note": "With O2 or O3 alone, all 12 checked published processes of Co, Cu, Ni and W gave oxides, which can't grow in these cycles, so the growth of metallic Ni is probably false. With no Hubbard U, rev-vdW-DF2 forms NiO from its elements with a static energy of -1.50 eV, 40% less in size than r²SCAN+rVV10's -2.51, so it may miss an oxide. The precursor's carbon has no sink in the model's main runs, so any that stays shuts the face, and limits the growth by assumption. A lack of deposition by the precursor alone, or a window's upper end, is therefore no sign that it's stable. In the other limit, if its carbon can also become graphite with no barrier, which may be too easy, the precursor alone first goes on depositing at 500 °C in rev-vdW-DF2. Only bare C atoms and chains become graphite, so any other fragments can jam the face, and delay that by over 100 K. NiO leaves as fast as its vapour pressure in the model allows at 550 to 650 °C in RPBE. That rate is an upper bound, and the pressure can be several powers of ten off, so any etching, onset or end of growth there is unsure. Each functional takes free Ni(tmeda)Cl2 at its own lowest spin, with 0 unpaired electrons in rev-vdW-DF2, but 2 in r²SCAN+rVV10 and 2 in RPBE. On the face they all began from rev-vdW-DF2's spin, so one that favours another may bind it too weakly, by up to several tenths of an eV.", "rev-vdW-DF2": 0.0, "r²SCAN+rVV10": 0.0, "optB88-vdW": 0.0}, {"member": "O2 and then CH3OH", "note": "With no Hubbard U, rev-vdW-DF2 forms NiO from its elements with a static energy of -1.50 eV, 40% less in size than r²SCAN+rVV10's -2.51, so it may miss an oxide. The precursor's carbon has no sink in the model's main runs, so any that stays shuts the face, and limits the growth by assumption. A lack of deposition by the precursor alone, or a window's upper end, is therefore no sign that it's stable. In the other limit, if its carbon can also become graphite with no barrier, which may be too easy, the precursor alone first goes on depositing at 500 °C in rev-vdW-DF2. Only bare C atoms and chains become graphite, so any other fragments can jam the face, and delay that by over 100 K. NiO leaves as fast as its vapour pressure in the model allows at 550 to 650 °C in RPBE. That rate is an upper bound, and the pressure can be several powers of ten off, so any etching, onset or end of growth there is unsure. Each functional takes free Ni(tmeda)Cl2 at its own lowest spin, with 0 unpaired electrons in rev-vdW-DF2, but 2 in r²SCAN+rVV10 and 2 in RPBE. On the face they all began from rev-vdW-DF2's spin, so one that favours another may bind it too weakly, by up to several tenths of an eV.", "rev-vdW-DF2": 0.0, "r²SCAN+rVV10": 0.0, "optB88-vdW": 0.0}, {"member": "O2 and then H2", "note": "At 275 °C rev-vdW-DF2 favours solid NiO after O2, by 0.42 eV an atom. The model keeps such atoms on top, for another dose to remove, so a real film may be less pure, or that solid. With no Hubbard U, rev-vdW-DF2 forms NiO from its elements with a static energy of -1.50 eV, 40% less in size than r²SCAN+rVV10's -2.51, so it may miss an oxide. The precursor's carbon has no sink in the model's main runs, so any that stays shuts the face, and limits the growth by assumption. A lack of deposition by the precursor alone, or a window's upper end, is therefore no sign that it's stable. In the other limit, if its carbon can also become graphite with no barrier, which may be too easy, the precursor alone first goes on depositing at 500 °C in rev-vdW-DF2. Only bare C atoms and chains become graphite, so any other fragments can jam the face, and delay that by over 100 K. NiO leaves as fast as its vapour pressure in the model allows at 550 to 650 °C in RPBE. That rate is an upper bound, and the pressure can be several powers of ten off, so any etching, onset or end of growth there is unsure. Each functional takes free Ni(tmeda)Cl2 at its own lowest spin, with 0 unpaired electrons in rev-vdW-DF2, but 2 in r²SCAN+rVV10 and 2 in RPBE. On the face they all began from rev-vdW-DF2's spin, so one that favours another may bind it too weakly, by up to several tenths of an eV.", "rev-vdW-DF2": 275.0, "r²SCAN+rVV10": 225.0, "optB88-vdW": 275.0}, {"member": "O2 and then NH3", "note": "With shared crowding, 25 K. At 350 °C rev-vdW-DF2 favours solid NiO after O2, by 0.38 eV an atom; and Ni3N (which is unstable to its elements at 300 °C, and so stands for an impure film) after NH3, by 0.05 eV an atom. The model keeps such atoms on top, for another dose to remove, so a real film may be less pure, or that solid. With no Hubbard U, rev-vdW-DF2 forms NiO from its elements with a static energy of -1.50 eV, 40% less in size than r²SCAN+rVV10's -2.51, so it may miss an oxide. The precursor's carbon has no sink in the model's main runs, so any that stays shuts the face, and limits the growth by assumption. A lack of deposition by the precursor alone, or a window's upper end, is therefore no sign that it's stable. In the other limit, if its carbon can also become graphite with no barrier, which may be too easy, the precursor alone first goes on depositing at 500 °C in rev-vdW-DF2. Only bare C atoms and chains become graphite, so any other fragments can jam the face, and delay that by over 100 K. NiO leaves as fast as its vapour pressure in the model allows at 550 to 650 °C in RPBE. That rate is an upper bound, and the pressure can be several powers of ten off, so any etching, onset or end of growth there is unsure. Each functional takes free Ni(tmeda)Cl2 at its own lowest spin, with 0 unpaired electrons in rev-vdW-DF2, but 2 in r²SCAN+rVV10 and 2 in RPBE. On the face they all began from rev-vdW-DF2's spin, so one that favours another may bind it too weakly, by up to several tenths of an eV. Near or below the simulated amounts of N*, DFT's layers rebuild the face or react, so their saturation is unsure, and a real face may go on reacting.", "rev-vdW-DF2": 125.0, "r²SCAN+rVV10": 150.0, "optB88-vdW": 125.0}, {"member": "O3", "note": "With O2 or O3 alone, all 12 checked published processes of Co, Cu, Ni and W gave oxides, which can't grow in these cycles, so the growth of metallic Ni is probably false. With no Hubbard U, rev-vdW-DF2 forms NiO from its elements with a static energy of -1.50 eV, 40% less in size than r²SCAN+rVV10's -2.51, so it may miss an oxide. The precursor's carbon has no sink in the model's main runs, so any that stays shuts the face, and limits the growth by assumption. A lack of deposition by the precursor alone, or a window's upper end, is therefore no sign that it's stable. In the other limit, if its carbon can also become graphite with no barrier, which may be too easy, the precursor alone first goes on depositing at 500 °C in rev-vdW-DF2. Only bare C atoms and chains become graphite, so any other fragments can jam the face, and delay that by over 100 K. NiO leaves as fast as its vapour pressure in the model allows at 550 to 650 °C in RPBE. That rate is an upper bound, and the pressure can be several powers of ten off, so any etching, onset or end of growth there is unsure. Each functional takes free Ni(tmeda)Cl2 at its own lowest spin, with 0 unpaired electrons in rev-vdW-DF2, but 2 in r²SCAN+rVV10 and 2 in RPBE. On the face they all began from rev-vdW-DF2's spin, so one that favours another may bind it too weakly, by up to several tenths of an eV.", "rev-vdW-DF2": 0.0, "r²SCAN+rVV10": 0.0, "optB88-vdW": 0.0}, {"member": "O3 and then H2", "note": "At 275 °C rev-vdW-DF2 favours solid NiO after O3, by 0.46 eV an atom. The model keeps such atoms on top, for another dose to remove, so a real film may be less pure, or that solid. With no Hubbard U, rev-vdW-DF2 forms NiO from its elements with a static energy of -1.50 eV, 40% less in size than r²SCAN+rVV10's -2.51, so it may miss an oxide. The precursor's carbon has no sink in the model's main runs, so any that stays shuts the face, and limits the growth by assumption. A lack of deposition by the precursor alone, or a window's upper end, is therefore no sign that it's stable. In the other limit, if its carbon can also become graphite with no barrier, which may be too easy, the precursor alone first goes on depositing at 500 °C in rev-vdW-DF2. Only bare C atoms and chains become graphite, so any other fragments can jam the face, and delay that by over 100 K. NiO leaves as fast as its vapour pressure in the model allows at 550 to 650 °C in RPBE. That rate is an upper bound, and the pressure can be several powers of ten off, so any etching, onset or end of growth there is unsure. Each functional takes free Ni(tmeda)Cl2 at its own lowest spin, with 0 unpaired electrons in rev-vdW-DF2, but 2 in r²SCAN+rVV10 and 2 in RPBE. On the face they all began from rev-vdW-DF2's spin, so one that favours another may bind it too weakly, by up to several tenths of an eV.", "rev-vdW-DF2": 275.0, "r²SCAN+rVV10": 225.0, "optB88-vdW": 275.0}, {"member": "Si2H6", "note": "The precursor's carbon has no sink in the model's main runs, so any that stays shuts the face, and limits the growth by assumption. A lack of deposition by the precursor alone, or a window's upper end, is therefore no sign that it's stable. In the other limit, if its carbon can also become graphite with no barrier, which may be too easy, the precursor alone first goes on depositing at 500 °C in rev-vdW-DF2. Only bare C atoms and chains become graphite, so any other fragments can jam the face, and delay that by over 100 K. Each functional takes free Ni(tmeda)Cl2 at its own lowest spin, with 0 unpaired electrons in rev-vdW-DF2, but 2 in r²SCAN+rVV10 and 2 in RPBE. On the face they all began from rev-vdW-DF2's spin, so one that favours another may bind it too weakly, by up to several tenths of an eV. ", "rev-vdW-DF2": 0.0, "r²SCAN+rVV10": 0.0, "optB88-vdW": 0.0}, {"member": "SiH(CH3)3", "note": "The precursor's carbon has no sink in the model's main runs, so any that stays shuts the face, and limits the growth by assumption. A lack of deposition by the precursor alone, or a window's upper end, is therefore no sign that it's stable. In the other limit, if its carbon can also become graphite with no barrier, which may be too easy, the precursor alone first goes on depositing at 500 °C in rev-vdW-DF2. Only bare C atoms and chains become graphite, so any other fragments can jam the face, and delay that by over 100 K. Each functional takes free Ni(tmeda)Cl2 at its own lowest spin, with 0 unpaired electrons in rev-vdW-DF2, but 2 in r²SCAN+rVV10 and 2 in RPBE. On the face they all began from rev-vdW-DF2's spin, so one that favours another may bind it too weakly, by up to several tenths of an eV.", "rev-vdW-DF2": 0.0, "r²SCAN+rVV10": 0.0, "optB88-vdW": 0.0}, {"member": "SiH4", "note": "The precursor's carbon has no sink in the model's main runs, so any that stays shuts the face, and limits the growth by assumption. A lack of deposition by the precursor alone, or a window's upper end, is therefore no sign that it's stable. In the other limit, if its carbon can also become graphite with no barrier, which may be too easy, the precursor alone first goes on depositing at 500 °C in rev-vdW-DF2. Only bare C atoms and chains become graphite, so any other fragments can jam the face, and delay that by over 100 K. Each functional takes free Ni(tmeda)Cl2 at its own lowest spin, with 0 unpaired electrons in rev-vdW-DF2, but 2 in r²SCAN+rVV10 and 2 in RPBE. On the face they all began from rev-vdW-DF2's spin, so one that favours another may bind it too weakly, by up to several tenths of an eV. At 125 °C in rev-vdW-DF2; 50 to 100 °C in optB88-vdW the cycles don't settle, but swing, and their mean is given. Such swings need the model's uniform layer, and may not be real.", "rev-vdW-DF2": 0.0, "r²SCAN+rVV10": 0.0, "optB88-vdW": 0.0}, {"member": "Zn(C2H5)2", "note": "The precursor's carbon has no sink in the model's main runs, so any that stays shuts the face, and limits the growth by assumption. A lack of deposition by the precursor alone, or a window's upper end, is therefore no sign that it's stable. In the other limit, if its carbon can also become graphite with no barrier, which may be too easy, the precursor alone first goes on depositing at 500 °C in rev-vdW-DF2. Only bare C atoms and chains become graphite, so any other fragments can jam the face, and delay that by over 100 K. Zn leaves as fast as its vapour pressure in the model allows at 50 to 175 °C in rev-vdW-DF2; 200 to 650 °C in r²SCAN+rVV10; 50 to 100 °C in optB88-vdW. That rate is an upper bound, and the pressure can be several powers of ten off, so any etching, onset or end of growth there is unsure. Each functional takes free Ni(tmeda)Cl2 at its own lowest spin, with 0 unpaired electrons in rev-vdW-DF2, but 2 in r²SCAN+rVV10 and 2 in RPBE. On the face they all began from rev-vdW-DF2's spin, so one that favours another may bind it too weakly, by up to several tenths of an eV. ", "rev-vdW-DF2": 0.0, "r²SCAN+rVV10": 0.0, "optB88-vdW": 0.0}, {"member": "chd", "note": "The precursor's carbon has no sink in the model's main runs, so any that stays shuts the face, and limits the growth by assumption. A lack of deposition by the precursor alone, or a window's upper end, is therefore no sign that it's stable. In the other limit, if its carbon can also become graphite with no barrier, which may be too easy, the precursor alone first goes on depositing at 500 °C in rev-vdW-DF2. Only bare C atoms and chains become graphite, so any other fragments can jam the face, and delay that by over 100 K. Each functional takes free Ni(tmeda)Cl2 at its own lowest spin, with 0 unpaired electrons in rev-vdW-DF2, but 2 in r²SCAN+rVV10 and 2 in RPBE. On the face they all began from rev-vdW-DF2's spin, so one that favours another may bind it too weakly, by up to several tenths of an eV."}]}]}